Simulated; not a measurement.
{"property": "segregation of a dopant, solute or vacancy to a planar fault", "host": "RuAl", "host_structure": "B2", "fault": "antiphase boundary on (1 1 0), with a shift of 1/2[1 -1 1]", "guest": "Mg on a site of Ru", "series": ["Guests on sites of Ru at the antiphase boundary on (1 1 0), with a shift of 1/2[1 -1 1] in B2 RuAl"], "definition": "A segregation energy is that of the cell with the guest at a site, less that with it at the reference, 11.6 Å from the fault's middle. A negative one means that the fault binds the guest. As the clean fault relaxed, its two sides moved 0.6 Å sideways from the ideal structure's.", "method": "r²SCAN, with plane waves and PAW, in a fixed periodic cell of 132 sites, in which the faults lie 23 Å apart and the guest 8.4 Å from its images. The learned potential PET-MAD, which knows no charge, relaxed 15 starts, with the guest or its neighbours pushed off each site. r²SCAN relaxed every atom, from each ideal site, keeping each start's symmetry. The plane waves faded out smoothly about a cutoff of 450 eV, with Gaussian smearing of 0.2 eV, and energies are taken to zero width. It was relaxed on 3×3×1 k-points, and its energy is on 9×8×2. The DFT code's search for lower electronic states ran on each final structure, on the coarser mesh, and included magnetic ones. PBEsol and RPBE repeated the main sites as single points on r²SCAN's structures, at 360 and 360 eV. The structures were scaled by 0.998 for PBEsol and 1.013 for RPBE, which brings the pure host to that functional's own volume. There is no spin–orbit coupling, and no vibration or temperature. Neighbours are listed out to 3.15 Å, or to 1.22 times the nearest one's distance if that is more.", "known_errors": "These segregation energies haven't been checked against measurements. Wider or longer cells, or denser k-meshes, moved the energies of ten substitutional solutes in nonmagnetic elemental metals by 0.005 eV (5%) on average, and at most by 0.02. Larger cells weren't tried in compounds. A search with three times the starts and no symmetry changed one of 13 cases drawn at random, none of them an interstitial, by over 0.01 eV. That was Ni in TiN, by 0.06, which can leave its site in several directions. A metal's expansion is an estimate, corrected by the finer mesh's stress and a guessed stiffness, and can differ by 0.05 Å from its relaxed structure's.", "segregation_energy_on_the_site_nearest_the_fault's_middle_eV": {"r2SCAN": 0.233, "PBEsol": 0.176, "RPBE": 0.179}, "agreement": "The methods agree on the sign. They span 0.057, or 29% of their mean size.", "lowest_site_near_the_fault": {"height_ang": -5.28, "segregation_energy_eV": {"r2SCAN": -0.002, "PBEsol": -0.009, "RPBE": -0.005}}, "sites": [{"height_ang": -0.97, "segregation_energy_eV": {"r2SCAN": 0.233, "PBEsol": 0.176, "RPBE": 0.179}, "r2SCAN": {"without_the_guest": {"neighbours_ang": "2 Al at 2.578, 2 Al at 2.598, 2 Ru at 2.627, 2 Al at 2.670, 1 Al at 2.761, 2 Ru at 2.983, 1 Ru at 3.026, 1 Ru at 3.058"}, "neighbours_ang": "2 Al at 2.676, 2 Ru at 2.677, 2 Al at 2.736, 2 Al at 2.766, 1 Al at 2.892, 1 Ru at 2.915, 2 Ru at 2.969, 1 Ru at 2.972", "move_off_the_site_ang": 0.06, "segregation_on_the_coarser_mesh_eV": 0.279}}, {"height_ang": -3.16, "segregation_energy_eV": {"r2SCAN": 0.241, "PBEsol": 0.195, "RPBE": 0.208}, "r2SCAN": {"without_the_guest": {"neighbours_ang": "2 Al at 2.525, 4 Al at 2.583, 2 Al at 2.588, 3 Ru at 2.983, 1 Ru at 2.998, 1 Ru at 3.026, 1 Ru at 3.058"}, "neighbours_ang": "2 Al at 2.707, 4 Al at 2.716, 2 Al at 2.732, 2 Ru at 2.891, 1 Ru at 2.902, 1 Ru at 2.907, 2 Ru at 3.015", "move_off_the_site_ang": 0.03, "segregation_on_the_coarser_mesh_eV": 0.26}}, {"height_ang": -5.28, "segregation_energy_eV": {"r2SCAN": -0.002, "PBEsol": -0.009, "RPBE": -0.005}, "r2SCAN": {"without_the_guest": {"neighbours_ang": "2 Al at 2.574, 4 Al at 2.580, 2 Al at 2.585, 3 Ru at 2.982, 2 Ru at 2.986, 1 Ru at 2.998"}, "neighbours_ang": "2 Al at 2.726, 4 Al at 2.734, 2 Al at 2.739, 2 Ru at 2.884, 1 Ru at 2.909, 2 Ru at 2.918, 1 Ru at 2.924", "move_off_the_site_ang": 0.01, "segregation_on_the_coarser_mesh_eV": -0.023}}, {"height_ang": -9.5, "segregation_energy_eV": {"r2SCAN": -0.024}, "r2SCAN": {"without_the_guest": {"neighbours_ang": "8 Al at 2.584, 5 Ru at 2.982, 1 Ru at 2.985"}, "neighbours_ang": "2 Al at 2.726, 2 Al at 2.732, 3 Al at 2.737, 1 Al at 2.741, 2 Ru at 2.885, 1 Ru at 2.913, 3 Ru at 2.920", "move_off_the_site_ang": 0.0, "segregation_on_the_coarser_mesh_eV": -0.041}}, {"height_ang": -11.61, "role": "the reference", "stands_at_eV": 0.0, "r2SCAN": {"without_the_guest": {"neighbours_ang": "8 Al at 2.583, 6 Ru at 2.983"}, "neighbours_ang": "4 Al at 2.727, 4 Al at 2.736, 2 Ru at 2.889, 2 Ru at 2.916, 2 Ru at 2.924", "move_off_the_site_ang": 0.0, "bader_charge_e": 1.57}}], "relaxation_volume_at_the_reference_from_the_cell's_pressure_r2SCAN_ang3": 5.5, "clean_fault_r2SCAN": {"energy_mJ_per_m2": 610, "expansion_along_the_normal_ang": 0.17, "volume_for_each_site_ang3": 13.37}, "perfect_crystal_r2SCAN": {"space_group": "Pm-3m (221)", "unstrained_cell_to_which_the_indices_refer": {"a_ang": 2.983, "b_ang": 2.983, "c_ang": 2.983, "alpha": 90.0, "beta": 90.0, "gamma": 90.0}, "bulk_modulus_at_fixed_shape_and_sites_GPa": 220}, "structures_r2SCAN": {"about": "The atoms are those nearest the guest, in Å from it, with z along the fault's normal.", "cell_ang": [[0.0, 8.438, 0.0], [-8.95, 0.0, 0.0], [-1.492, 0.559, 23.374]], "at_a_height_of_-0.97_ang": ["Mg 0.000 0.000 0.000", "Al -1.556 2.174 -0.081", "Ru 1.519 0.465 2.153", "Al 1.557 2.176 -0.081", "Ru -1.529 0.463 2.149", "Al -1.585 -2.227 -0.109", "Al 1.588 -2.225 -0.110", "Al 1.563 -0.051 -2.281", "Al -1.562 -0.050 -2.282", "Al -0.005 -1.637 2.384", "Ru 0.000 2.027 -2.095", "Ru -0.001 -2.118 -2.078", "Ru -2.970 -0.032 0.014", "Ru 2.972 -0.029 0.016", "Al -0.006 2.537 2.288", "Al 2.969 -1.656 2.309", "Al -2.980 -1.654 2.307", "Ru 0.001 4.195 0.047", "Ru 2.985 2.055 -2.155", "Ru -2.987 2.055 -2.155", "Ru 0.001 -0.049 -4.276", "Ru 2.992 -2.166 -2.167", "Ru -2.993 -2.167 -2.168", "Al -0.008 0.487 4.351", "Ru 1.475 -3.738 2.155", "Ru -1.486 -3.738 2.156", "Al 2.986 2.583 2.305", "Al -2.993 2.581 2.305"], "at_the_reference": ["Mg 0.000 0.000 0.000", "Al -1.573 2.227 -0.001", "Al -1.573 -2.228 0.000", "Al 1.573 2.228 0.000", "Al 1.573 -2.227 0.001", "Al -1.574 -0.003 2.238", "Al 1.574 0.003 -2.238", "Al -1.576 0.003 -2.238", "Al 1.576 -0.003 2.238", "Ru 2.889 0.000 0.001", "Ru -2.889 0.000 -0.001", "Ru -0.002 -2.059 -2.066", "Ru 0.002 2.059 2.066", "Ru -0.002 2.068 -2.068", "Ru 0.002 -2.068 2.068", "Ru 0.000 -4.219 0.000", "Ru -2.985 2.108 2.118", "Ru 2.985 -2.108 -2.118", "Ru 2.990 2.107 2.118", "Ru -2.990 -2.107 -2.118", "Ru -2.985 -2.116 2.118", "Ru 2.985 2.116 -2.118", "Ru -2.990 2.115 -2.118", "Ru 2.990 -2.115 2.118", "Ru -0.003 0.004 -4.233", "Ru 0.003 -0.004 4.233"]}, "run_times": ["r²SCAN relaxation of the perfect crystal, in the DFT code (2 atoms): 15 s on 8 vCPUs (AMD EPYC).", "a search of a boundary's structures on the learned potential PET-MAD (22 atoms): 35 s on 16 vCPUs (Intel Xeon).", "r²SCAN relaxation of a fault, with single points of it and of the perfect crystal, in the DFT code (22 atoms): 581 s on 16 vCPUs (AMD EPYC).", "a search of a guest's sites and forms on the learned potential PET-MAD (132 atoms): 33 s on 16 vCPUs (AMD EPYC).", "r²SCAN runs of the wide cell without a guest, in the DFT code, 2 runs (132 atoms): 277 to 456 s each on 16 vCPUs (AMD EPYC).", "r²SCAN relaxation and single point of a guest at one site, in the DFT code, 5 runs (132 atoms): 1,259 to 2,277 s each on 16 vCPUs (AMD EPYC).", "PBEsol search for the perfect crystal's volume, in the DFT code (2 atoms): 6 s on 8 vCPUs (AMD EPYC).", "PBEsol single points on r²SCAN's structures, in the DFT code, 4 runs (132 atoms): 552 to 667 s each on 16 vCPUs (AMD EPYC, Intel Xeon).", "RPBE search for the perfect crystal's volume, in the DFT code (2 atoms): 9 s on 8 vCPUs (AMD EPYC).", "RPBE single points on r²SCAN's structures, in the DFT code, 4 runs (132 atoms): 529 to 714 s each on 16 vCPUs (AMD EPYC, Intel Xeon)."]}